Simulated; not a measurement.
{"material": "F-43m ZnS(100) on Fm-3m BaSe(100)", "family": "junctions of semiconductors and insulators", "design": {"substrate": "BaSe", "film": "ZnS", "fit": 1}, "method": "One abrupt interface between two stoichiometric slabs in vacuum, at 0 K, with the film strained to the substrate. Indices are on the axes of each space group's standard setting. Each crystal was relaxed beforehand in r²SCAN+rVV10 in VASP. The learned potential PET-MAD ranked its faces and endings, and with D3 chose the arrangement, and but for magnetic metals and some other magnets set the film's thinning and inner displacements and each slab's far face, which DFT holds as they are. r²SCAN+rVV10 in our DFT code (PAW, 480 eV, dipole correction) relaxed up to 6 Å on each side of the interface, and the same atoms of each slab alone, for up to three pairs of endings. The values are those of the pair with the highest work of separation less the cost of its two cuts, which is the potential's less what the bare slabs gain in DFT. Band edges are those of the unstrained bulk crystals in HSE06, plus any spin–orbit shift from r²SCAN in VASP, lined up by the atoms' potentials in each slab's middle, and followed to the interface along any field there.", "check_against_measurements": {"summary": "The valence offsets were compared with published measurements on 103 pairs, whatever face was measured, and the conduction offsets on 40, many of them derived from measured gaps. They were 0.91 and 0.93 eV off (root mean square). Half of the valence offsets were within 0.38 eV, but 19 missed by over 1 eV, and the worst by 3.9 eV. Sorted afterwards, those with a face that is said to be made neutral by a partly filled plane, or with a warning of a field, did no better than predicting no change, and those with a gap of over 6 eV were about 1.2 eV off. The work and the dipole are unchecked. About a fifth of the library was added after this comparison: most of its magnets, ordered alloys and semimetals, every crystal of over 24 atoms, and those with Pr, Nd or a noble gas.", "properties": {"valence offset": {"bar": "missed, with a mean error in a change of 0.92 eV, against a bar of 0.35 and 1.76 for predicting no change", "least_change_taken_as_resolved": "0.95 eV"}, "conduction offset": {"bar": "missed, with a mean error in a change of 0.70 eV, against a bar of 0.35 and 1.42 for predicting no change", "least_change_taken_as_resolved": "0.95 eV"}}}, "known_limit": "Our DFT code often warns that a k-mesh, which is shifted off Γ, lacks the crystal's symmetry. For 107 bulk crystals with that warning, the HSE06 gaps were within 0.1 eV of VASP's. Its effect on the slabs is untested.", "warnings": ["Nothing tests how far the two crystals would react in time, or whether this interface could be grown. Other faces, endings or oxygen contents can give very different values."], "caution": "Some of these results are doubtful; see the notes after them.", "substrate": {"formula": "BaSe", "space_group": "Fm-3m", "lattice_lengths_A": [6.609, 6.609, 6.609], "face": "(100)", "cells_in_the_ending": 1, "outer_planes_before_relaxing": "BaSe, BaSe at 3.3 Å", "on_the_relaxed_bare_face": "each element's outermost atom lies at a depth of 0.0 Å for Se and 0.0 Å for Ba", "hse06_gap_eV": 2.67, "r2scan_rvv10_gap_without_spin_orbit_coupling_eV": 2.31, "spin_orbit_coupling_included": true, "bare_ionisation_energy_eV": 4.77, "bare_electron_affinity_eV": 2.1}, "film": {"formula": "ZnS", "space_group": "F-43m", "lattice_lengths_A": [5.37, 5.37, 5.37], "face": "(100)", "cells_in_the_ending": 2, "outer_planes_before_relaxing": "Zn, S₂ at 1.3 Å, Zn₂ at 2.7 Å", "on_the_relaxed_bare_face": "each element's outermost atom lies at a depth of 0.0 Å for Zn and 0.2 Å for S", "note": "The lattice lengths are the unstrained crystal's, and the bare levels the strained film's.", "hse06_gap_eV": 3.4, "r2scan_rvv10_gap_without_spin_orbit_coupling_eV": 2.7, "spin_orbit_coupling_included": true, "bare_ionisation_energy_eV": 6.22, "bare_electron_affinity_eV": 2.81}, "fit": "8 cells of ZnS(100) on 5 of BaSe(100), with [001] along [01-3], in 109.2 Å² and 172 atoms; the film is strained by −2.7% and −2.7% in the plane and +3.3% along its normal", "values": {"valence_offset_eV": 0.13, "conduction_offset_eV": 0.86, "work_of_separation_J_per_m2": 0.72, "shortest_distance_across_A": 2.42, "interface_dipole_eV": 1.58, "alignment": "between types I and II, as the two valence edges are nearly level"}, "standard_errors": {}, "definitions": {"valence_offset_eV": "The film's valence edge less the substrate's.", "conduction_offset_eV": "The film's conduction edge less the substrate's.", "work_of_separation_J_per_m2": "The energy to part the interface into two relaxed slabs, with the film still strained.", "shortest_distance_across_A": "The shortest distance between an atom of the substrate and one of the film.", "interface_dipole_eV": "How far joining raises the film's levels against the substrate's, from where a common vacuum level puts them."}, "search": ["the learned potential PET-MAD, with D3's dispersion, relaxed 32 placings of 2 pairs of endings, and has a work of separation of 0.76 J/m² for this one", "BaSe ends, before relaxing and in one cell of its face, in BaSe, BaSe at 3.3 Å", "ZnS(100) is made neutral by a partly filled outer plane, and ends, before relaxing and in 2 cells of its face, in Zn, S₂ at 1.3 Å, Zn₂ at 2.7 Å"], "other_endings": ["in the same DFT with ZnS ending in S, Zn₂ at 1.3 Å, S₂ at 2.7 Å, which ranks 0.78 J/m² behind: valence offset −2.88 eV, conduction offset −2.15 eV, dipole +0.46 eV and work of separation 0.21 J/m², with a bare ionisation energy of 8.11 eV for ZnS and S–Ba nearest across (its joined cell's furthest atom, of Zn, moved 0.52 Å)"], "bonding": "shortest distance across 2.42 Å (Zn–Se, the film's atom first); contacts within 1.17 times their covalent radii and 0.7 Å of both atoms' shortest: Zn–Se 3.7 per nm² at 2.42–2.47 Å, S–Ba 7.3 per nm² at 3.26–3.50 Å", "structure": {"cell_A": [[4.673, 9.347, 0.0], [-9.347, 4.673, 0.0], [0.0, 0.0, 50.4]], "symbols": "Ba Se Ba Se Ba Se Ba Se Ba Se Ba Se Ba Se Ba Se Ba Se Ba Se Ba Se Ba Se Ba Se Ba Se Ba Se Ba Se Ba Se Ba Se Ba Se Ba Se Ba Se Ba Se Ba Se Ba Se Ba Se Ba Se Ba Se Ba Se Ba Se Ba Se Zn S S Zn Zn S S Zn Zn S S Zn Zn S S Zn Zn S S Zn Zn S S Zn Zn S S Zn Zn S S Zn Zn S S Zn Zn S S Zn Zn S S Zn Zn S S Zn Zn S S Zn Zn S S Zn Zn S S Zn Zn S S Zn Zn S S Zn Zn S S Zn Zn S S Zn Zn S S Zn Zn S S Zn Zn S S Zn Zn S S Zn Zn S S Zn Zn S S Zn Zn S S Zn Zn S S Zn Zn S S Zn", "substrate_atoms": 60, "positions_from_the_learned_potential_A": [[-2.33, 7.01, 7.0], [-4.67, 4.68, 6.98], [-4.67, 4.68, 10.23], [-2.34, 7.02, 10.23], [-2.34, 7.01, 13.55], [-4.67, 4.67, 13.55], [-4.67, 4.67, 16.85], [-2.34, 7.01, 16.85], [-2.35, 7.08, 20.13], [-4.62, 4.67, 20.11], [-4.61, 4.89, 23.33], [-2.39, 7.11, 23.36], [-2.33, 11.69, 7.0], [-4.67, 9.35, 6.98], [-4.67, 9.35, 10.23], [-2.34, 11.69, 10.23], [-2.34, 11.68, 13.55], [-4.67, 9.35, 13.55], [-4.67, 9.35, 16.85], [-2.34, 11.68, 16.85], [-2.32, 11.68, 20.16], [-4.69, 9.4, 20.26], [-4.92, 9.42, 23.77], [-2.07, 11.78, 23.4], [-7.01, 7.01, 7.0], [0.0, 0.01, 6.98], [-9.34, 4.68, 10.23], [-7.01, 7.02, 10.23], [-7.01, 7.01, 13.55], [0.0, 0.0, 13.55], [0.0, 0.0, 16.85], [-7.01, 7.01, 16.85], [-7.02, 7.01, 20.1], [-4.67, 13.97, 20.25], [-9.13, 4.6, 23.79], [-7.02, 7.01, 23.19], [2.34, 7.01, 7.0], [0.0, 4.68, 6.98], [0.0, 4.68, 10.23], [2.34, 7.02, 10.23], [2.34, 7.01, 13.55], [-0.0, 4.67, 13.55], [-0.0, 4.67, 16.85], [2.34, 7.01, 16.85], [2.31, 7.01, 20.16], [-0.06, 4.68, 20.12], [-0.08, 4.46, 23.35], [2.04, 6.94, 23.39], [-2.33, 2.34, 7.0], [0.0, 9.35, 6.98], [0.0, 9.35, 10.23], [-2.34, 2.34, 10.23], [-2.34, 2.34, 13.55], [-0.0, 9.35, 13.55], [-0.0, 9.35, 16.85], [-2.34, 2.34, 16.85], [-2.33, 2.27, 20.13], [-0.01, 9.35, 20.2], [-0.02, 9.36, 23.72], [-2.31, 2.25, 23.36], [-4.69, 5.87, 43.42], [-5.35, 7.86, 43.2], [-1.69, 8.56, 43.2], [-7.02, 7.04, 41.76], [-3.52, 8.21, 41.76], [-2.95, 6.45, 40.37], [-4.09, 9.97, 40.37], [-4.69, 5.87, 38.97], [-5.85, 9.38, 38.99], [-5.27, 7.63, 37.6], [-1.77, 8.8, 37.6], [-4.69, 11.72, 36.22], [-3.52, 8.21, 36.22], [-2.93, 6.46, 34.83], [-4.1, 9.96, 34.83], [-4.69, 5.87, 33.44], [-5.86, 9.38, 33.44], [-5.27, 7.63, 32.06], [-1.77, 8.8, 32.06], [-4.69, 11.71, 30.68], [-3.49, 8.14, 30.68], [-2.9, 6.44, 29.22], [-4.14, 9.89, 29.37], [-2.52, 10.64, 27.96], [-5.76, 9.13, 27.9], [-5.15, 7.43, 26.36], [-1.64, 9.03, 26.54], [-2.99, 7.47, 25.68], [-2.35, 10.54, 43.42], [-3.01, 12.53, 43.2], [-4.02, 3.88, 43.2], [-4.69, 11.71, 41.76], [-5.86, 3.53, 41.76], [-0.61, 11.12, 40.37], [-6.42, 5.29, 40.37], [-2.35, 10.55, 38.97], [-8.19, 4.71, 38.99], [-2.93, 12.3, 37.6], [-4.1, 4.12, 37.6], [-7.02, 7.04, 36.22], [-5.86, 3.54, 36.22], [-0.6, 11.13, 34.83], [-6.44, 5.29, 34.83], [-2.35, 10.55, 33.44], [-8.19, 4.71, 33.44], [-2.93, 12.3, 32.06], [-4.1, 4.12, 32.06], [-7.02, 7.04, 30.67], [-5.87, 3.58, 30.67], [-0.68, 11.13, 29.32], [-6.43, 5.32, 29.24], [-4.64, 5.71, 27.83], [-8.29, 4.96, 27.9], [-3.29, 12.42, 26.66], [-4.06, 3.91, 26.38], [-6.02, 3.04, 25.68], [-0.02, 3.53, 43.42], [-0.68, 5.52, 43.2], [2.99, 6.22, 43.2], [-2.35, 4.7, 41.76], [1.15, 5.87, 41.76], [1.72, 4.11, 40.37], [0.59, 7.63, 40.37], [-0.01, 3.54, 38.97], [-1.18, 7.04, 38.99], [-0.6, 5.29, 37.6], [2.91, 6.46, 37.6], [-0.01, 9.38, 36.22], [1.15, 5.87, 36.22], [1.74, 4.12, 34.83], [0.57, 7.63, 34.83], [-0.01, 3.54, 33.44], [-1.18, 7.04, 33.44], [-0.6, 5.29, 32.06], [2.91, 6.46, 32.06], [-0.01, 9.38, 30.68], [1.17, 5.83, 30.67], [1.73, 4.09, 29.24], [0.65, 7.63, 29.32], [2.49, 8.12, 27.96], [-1.12, 7.22, 27.94], [-0.65, 5.49, 26.38], [-6.08, 11.02, 26.65], [1.32, 6.34, 25.68], [2.32, 8.21, 43.42], [1.66, 10.2, 43.2], [0.65, 1.55, 43.2], [-0.01, 9.38, 41.76], [-1.18, 1.2, 41.76], [4.06, 8.79, 40.37], [-1.75, 2.96, 40.37], [2.32, 8.21, 38.97], [-3.52, 2.37, 38.99], [1.74, 9.96, 37.6], [0.57, 1.78, 37.6], [-2.35, 4.71, 36.22], [-1.18, 1.2, 36.22], [4.08, 8.8, 34.83], [-1.77, 2.95, 34.83], [2.32, 8.21, 33.44], [-3.52, 2.37, 33.44], [1.74, 9.96, 32.06], [0.57, 1.78, 32.06], [-2.35, 4.7, 30.66], [-1.21, 1.27, 30.68], [4.11, 8.86, 29.37], [-1.8, 2.97, 29.22], [-0.06, 3.7, 27.83], [-3.59, 2.18, 27.94], [1.6, 9.71, 26.54], [0.44, 1.98, 26.36], [-1.73, 1.92, 25.68]], "relaxed_positions_A": [[-2.33, 7.01, 7.0], [-4.67, 4.68, 6.98], [-4.67, 4.68, 10.23], [-2.34, 7.02, 10.23], [-2.34, 7.01, 13.55], [-4.67, 4.67, 13.55], [-4.67, 4.67, 16.85], [-2.34, 7.01, 16.85], [-2.35, 7.08, 20.12], [-4.62, 4.67, 20.11], [-4.61, 4.89, 23.34], [-2.39, 7.12, 23.36], [-2.33, 11.69, 7.0], [-4.67, 9.35, 6.98], [-4.67, 9.35, 10.23], [-2.34, 11.69, 10.23], [-2.34, 11.68, 13.55], [-4.67, 9.35, 13.55], [-4.67, 9.35, 16.85], [-2.34, 11.68, 16.85], [-2.32, 11.69, 20.15], [-4.69, 9.4, 20.26], [-4.91, 9.43, 23.76], [-2.06, 11.77, 23.39], [-7.01, 7.01, 7.0], [0.0, 0.01, 6.98], [-9.34, 4.68, 10.23], [-7.01, 7.02, 10.23], [-7.01, 7.01, 13.55], [0.0, 0.0, 13.55], [0.0, 0.0, 16.85], [-7.01, 7.01, 16.85], [-7.02, 7.01, 20.09], [-4.67, 13.97, 20.26], [-9.14, 4.6, 23.78], [-7.02, 7.01, 23.18], [2.34, 7.01, 7.0], [0.0, 4.68, 6.98], [0.0, 4.68, 10.23], [2.34, 7.02, 10.23], [2.34, 7.01, 13.55], [0.0, 4.67, 13.55], [0.0, 4.67, 16.85], [2.34, 7.01, 16.85], [2.31, 7.01, 20.15], [-0.06, 4.68, 20.12], [-0.07, 4.46, 23.35], [2.04, 6.94, 23.39], [-2.33, 2.34, 7.0], [0.0, 9.35, 6.98], [0.0, 9.35, 10.23], [-2.34, 2.34, 10.23], [-2.34, 2.34, 13.55], [0.0, 9.35, 13.55], [0.0, 9.35, 16.85], [-2.34, 2.34, 16.85], [-2.33, 2.27, 20.12], [-0.01, 9.35, 20.2], [-0.01, 9.36, 23.73], [-2.31, 2.25, 23.36], [-4.69, 5.87, 43.44], [-5.35, 7.86, 43.21], [-1.69, 8.55, 43.21], [-7.02, 7.04, 41.78], [-3.52, 8.2, 41.78], [-2.95, 6.45, 40.39], [-4.09, 9.96, 40.39], [-4.69, 5.87, 38.99], [-5.86, 9.38, 39.01], [-5.27, 7.62, 37.62], [-1.77, 8.79, 37.62], [-4.69, 11.71, 36.23], [-3.52, 8.21, 36.23], [-2.94, 6.46, 34.85], [-4.1, 9.96, 34.85], [-4.69, 5.87, 33.46], [-5.86, 9.38, 33.46], [-5.27, 7.62, 32.07], [-1.77, 8.79, 32.07], [-4.69, 11.71, 30.69], [-3.5, 8.14, 30.69], [-2.9, 6.43, 29.24], [-4.15, 9.89, 29.38], [-2.53, 10.64, 27.97], [-5.76, 9.12, 27.9], [-5.15, 7.42, 26.37], [-1.64, 9.03, 26.55], [-2.98, 7.48, 25.68], [-2.35, 10.54, 43.44], [-3.01, 12.53, 43.21], [-4.03, 3.88, 43.21], [-4.69, 11.71, 41.78], [-5.86, 3.53, 41.78], [-0.61, 11.12, 40.39], [-6.42, 5.29, 40.39], [-2.35, 10.54, 38.99], [-8.19, 4.7, 39.01], [-2.94, 12.3, 37.62], [-4.1, 4.12, 37.62], [-7.02, 7.04, 36.23], [-5.86, 3.53, 36.23], [-0.6, 11.13, 34.85], [-6.44, 5.29, 34.85], [-2.35, 10.54, 33.46], [-8.19, 4.7, 33.46], [-2.94, 12.3, 32.07], [-4.1, 4.12, 32.07], [-7.02, 7.04, 30.68], [-5.88, 3.57, 30.68], [-0.68, 11.12, 29.33], [-6.43, 5.32, 29.26], [-4.64, 5.69, 27.84], [-8.29, 4.96, 27.9], [-3.28, 12.42, 26.66], [-4.06, 3.89, 26.39], [-6.01, 3.02, 25.67], [-0.02, 3.53, 43.44], [-0.68, 5.52, 43.21], [2.98, 6.22, 43.21], [-2.35, 4.7, 41.78], [1.15, 5.87, 41.78], [1.72, 4.11, 40.39], [0.59, 7.63, 40.39], [-0.01, 3.53, 38.99], [-1.18, 7.04, 39.01], [-0.6, 5.29, 37.62], [2.91, 6.46, 37.62], [-0.01, 9.38, 36.23], [1.15, 5.87, 36.23], [1.74, 4.12, 34.85], [0.57, 7.62, 34.85], [-0.01, 3.53, 33.46], [-1.18, 7.04, 33.46], [-0.6, 5.29, 32.07], [2.91, 6.46, 32.07], [-0.01, 9.38, 30.69], [1.17, 5.83, 30.68], [1.73, 4.09, 29.25], [0.65, 7.63, 29.33], [2.5, 8.11, 27.97], [-1.12, 7.23, 27.96], [-0.64, 5.5, 26.39], [-6.09, 11.01, 26.66], [1.31, 6.36, 25.68], [2.32, 8.21, 43.44], [1.66, 10.19, 43.21], [0.65, 1.54, 43.21], [-0.01, 9.37, 41.78], [-1.18, 1.19, 41.78], [4.06, 8.78, 40.39], [-1.75, 2.95, 40.39], [2.32, 8.21, 38.99], [-3.52, 2.37, 39.01], [1.74, 9.96, 37.62], [0.57, 1.78, 37.62], [-2.35, 4.7, 36.23], [-1.18, 1.2, 36.23], [4.07, 8.79, 34.85], [-1.77, 2.95, 34.85], [2.32, 8.21, 33.46], [-3.52, 2.37, 33.46], [1.74, 9.96, 32.07], [0.57, 1.78, 32.07], [-2.35, 4.7, 30.67], [-1.21, 1.26, 30.69], [4.12, 8.86, 29.38], [-1.8, 2.97, 29.24], [-0.06, 3.71, 27.84], [-3.58, 2.18, 27.96], [1.6, 9.71, 26.55], [0.44, 1.99, 26.37], [-1.72, 1.91, 25.67]], "largest_force_eV_per_A": 0.019}, "notes_on_the_results": {"warnings": ["ZnS's bare levels, and so the dipole, are those of its partly filled plane, and may be far from a real surface's. So may the line-up, where the crystals hardly bond."]}, "run_times": ["structure search with the learned potential PET-MAD and D3 (172 atoms): 501 s on 16 vCPUs (AMD EPYC).", "r²SCAN+rVV10 potentials and edges of a bulk crystal in our DFT code, 2 runs (2 atoms): 4 to 7 s each on 16 vCPUs (AMD EPYC, Intel Xeon).", "HSE06 band edges of a bulk crystal in our DFT code, 2 runs (2 atoms): 6 to 9 s each on 16 vCPUs (AMD EPYC, Intel Xeon).", "r²SCAN+rVV10 relaxation of a slab in our DFT code, 5 runs (60 to 172 atoms): 55 to 690 s each on 16 vCPUs (AMD EPYC, Intel Xeon).", "r²SCAN+rVV10 single point of a slab in our DFT code, 5 runs (60 to 172 atoms): 26 to 224 s each on 16 vCPUs (AMD EPYC, Intel Xeon)."]}